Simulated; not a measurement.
{"subject": "a clean grain boundary", "material": "Si (diamond)", "boundary": "Σ3 (771)/(113)[1-10] asymmetric tilt boundary", "method": "Plane-wave PAW DFT in our DFT code, at 0 K, without vibrations or spin–orbit coupling. The cell is a periodic bicrystal of 248 atoms, with two equivalent boundaries about 17 Å apart. r²SCAN relaxed its atoms (to 0.01 eV/Å, from a shaken start in place of the program's test for saddles) and its third vector, with the other two held at r²SCAN's bulk lattice. The boundary's energy is the bicrystal's excess over the perfect crystal, on the same k-points in the plane. The work of separation is the energy to part one boundary into two faces in the same repeat, so it has no plastic work and no larger reconstruction. The faces are as the cut leaves them, and may keep part of the boundary. r²SCAN relaxed the faces on a coarser mesh, and their energy is on the bicrystal's. The values in HSE06 and PBEsol are single points on r²SCAN's structures, scaled evenly to each method's own bulk volume. The bicrystal's mesh has 3 k-points, a Gaussian smearing of 0.01 eV is extrapolated to none, and the smooth cutoff's middle is 450 eV in r²SCAN, 300 eV in HSE06 and 450 eV in PBEsol. The search for lower electronic states was on for these energies.", "search": "Potentials only proposed the structures. 5,377 trials, many with annealing, varied the grains' slide and the boundary's number of atoms, in repeats of up to 2 coincidence cells. Most ran on Tersoff's and Kumagai's potentials for silicon, scaled to this lattice, and the learned potential PET-MAD ranked the best. The first two searches, which were independent, ended on the same energy. r²SCAN relaxed 3 candidates, and this is the lowest that ended soundly, or the simplest within 0.003 J/m² plus 0.7% of it. The cut is the weakest that the potential found among 137 flat and wavy ones, with the two weakest compared in r²SCAN.", "lab_check": "Our energies of semiconductors' boundaries have no lab check, as we found no usable measurement in Si or Ge.", "our_tests": "These are of samples from all our crystals. Of 62 boundaries searched again, about three times as long and from other seeds, 4 fell by 3 to 5% in energy and no other by over 1%. In 30, grains 1.7 times as thick changed the energy by 1.3% on average (at most 6.5%), and the excess volume by 0.03 Å (10% of its mean). Relaxing 13 again, with no symmetry and the program's own tolerances and test for saddles, left 12 within 0.5%, while one grain of the other transformed. On six, VASP's r²SCAN was within 3% of our DFT code's in the work of separation, and in the energy within 4%, or 0.003 J/m² for a twin of 0.02.", "doubts": ["Its work of separation is an upper bound, as a larger repeat or a further search may find a weaker cut.", "Some of these results are doubtful; see the notes after them."], "geometry": {"disorientation_deg": 60.0, "lower_grain's_directions": {"x": "[1-10]", "y": "[1 1 -14]"}, "r²SCAN_lattice_constants_A": [5.444, 5.444, 5.444], "in_series": ["the misorientation of the (111) twin, on other planes through [1-10], at 29.5° (the plane's inclination to (111))"]}, "boundary_energy_J_m2": {"r²SCAN": 0.395, "HSE06": 0.404, "PBEsol": 0.311}, "work_of_separation_J_m2": {"r²SCAN": 2.91, "HSE06": 2.9, "PBEsol": 2.69}, "agreement": "The methods agree on the sign of the boundary's energy, and span 24% of r²SCAN's value. The methods agree on the sign of the work of separation, and span 8% of r²SCAN's value.", "r²SCAN_plain_faces": {"about": "r²SCAN relaxed the perfect crystal's slab, 14 Å thick or more and in its smallest repeat, at the flat cut on this plane that the potential found weakest. Where the grains' planes differ, it's the mean of their two slabs. The work to those faces is the work of that cleaving less the boundary's energy.", "work_of_cleaving_the_perfect_crystal_J_m2": 3.49, "work_of_separation_to_those_faces_J_m2": 3.1}, "r²SCAN_form": {"about": "A bond joins atoms within 2.95 Å. An atom is disturbed if its nearest shells, of twelve or more atoms, lie, as a root mean square, over a tenth of the shortest bond from their places in either grain. A hole's radius is the distance from its middle to the nearest nucleus. Counts are for one boundary.", "excess_volume_A3_per_A2": 0.04, "repeat_in_coincidence_cells": 2, "repeat's_area_A2": 147.5, "the_boundary's_plane_is": "no mirror or glide plane", "disturbed_atoms_per_nm2": 29.8, "net_bonds_missing_per_nm2": -2.0, "bonds_cut_in_separation_per_nm2": 10.9, "shortest_distances_A": {"bicrystal": {"Si–Si": 2.3}, "bulk": {"Si–Si": 2.36}}, "roomiest_hole's_radius_A": {"bicrystal": 2.94, "bulk": 2.36}}, "r²SCAN_sites": {"about": "The 12 most disturbed of the boundary's unlike sites, and then the bulk's.", "columns": ["element", "height_over_the_boundary_A", "in_each_repeat", "bonds", "shortest_bond_A", "mean_bond_A", "voronoi_volume_A3"], "rows": [["Si", 2.62, 1, 4, 2.38, 2.41, 22.3], ["Si", 2.62, 1, 4, 2.38, 2.41, 22.3], ["Si", 0.99, 1, 4, 2.38, 2.38, 21.3], ["Si", 0.89, 1, 4, 2.35, 2.36, 20.1], ["Si", -1.85, 1, 4, 2.3, 2.33, 19.9], ["Si", -1.85, 1, 4, 2.31, 2.33, 20.0], ["Si", -3.99, 1, 4, 2.35, 2.36, 20.4], ["Si", -3.99, 1, 4, 2.35, 2.36, 20.5], ["Si", -0.24, 1, 4, 2.33, 2.35, 20.1], ["Si", -0.23, 1, 4, 2.33, 2.35, 20.1], ["Si", -0.7, 1, 4, 2.35, 2.37, 20.6], ["Si", -0.7, 1, 4, 2.35, 2.37, 20.6], ["Si", "bulk", null, 4, 2.36, 2.36, 20.2]]}, "band_edges_eV": "None are given. The boundary has a row of atoms with five bonds, whose band may cross the Fermi level between the sampled k-points.", "r²SCAN_other_forms": [{"repeat_in_coincidence_cells": 2, "boundary_energy_J_m2": 0.424, "excess_volume_A3_per_A2": 0.07}, {"repeat_in_coincidence_cells": 2, "boundary_energy_J_m2": 0.436, "excess_volume_A3_per_A2": 0.15}], "r²SCAN_structure": {"about": "The relaxed bicrystal, in Cartesian Å. One boundary lies at z = 17.00, and the other at about 0.", "cell": [[7.699, 0.0, 0.0], [-1.925, 19.152, 0.0], [1.923, 2.602, 34.002]], "atoms": ["Si 3.85 13.38 0.28", "Si 0.00 13.39 0.29", "Si 0.00 0.64 0.36", "Si 3.85 0.63 0.39", "Si 3.85 15.68 0.66", "Si 0.00 15.69 0.66", "Si 5.80 9.38 0.75", "Si 1.91 9.38 0.75", "Si 0.00 7.98 0.86", "Si 3.85 8.07 0.92", "Si 5.77 4.01 1.34", "Si 1.93 4.01 1.34", "Si 0.00 2.69 1.55", "Si 3.85 2.68 1.57", "Si 5.78 16.16 1.90", "Si 1.93 16.15 1.91", "Si 5.77 18.43 2.28", "Si 1.93 18.42 2.29", "Si 3.85 12.28 2.39", "Si 0.00 12.30 2.40", "Si 1.91 10.93 2.53", "Si 5.79 10.93 2.54", "Si 0.00 6.91 2.97", "Si 3.85 6.93 2.98", "Si 1.93 5.57 3.12", "Si 5.77 5.57 3.12", "Si 0.00 19.30 3.63", "Si 3.85 19.30 3.63", "Si 7.70 1.74 3.70", "Si 3.85 1.73 3.72", "Si 5.77 15.18 4.04", "Si 1.93 15.17 4.05", "Si 3.85 13.82 4.18", "Si 0.00 13.84 4.19", "Si 1.92 9.82 4.61", "Si 5.78 9.82 4.61", "Si 0.00 8.47 4.75", "Si 3.85 8.47 4.76", "Si 5.77 4.53 5.23", "Si 1.93 4.53 5.23", "Si 7.70 3.22 5.47", "Si 3.85 3.22 5.47", "Si 0.00 18.17 5.69", "Si 3.85 18.18 5.69", "Si 1.93 16.81 5.77", "Si 5.77 16.81 5.78", "Si 3.85 12.72 6.25", "Si 0.00 12.72 6.25", "Si 1.92 11.37 6.39", "Si 5.78 11.37 6.39", "Si 0.00 7.37 6.84", "Si 3.85 7.37 6.85", "Si 5.77 6.04 7.01", "Si 1.92 6.04 7.01", "Si 7.70 1.95 7.43", "Si 3.85 1.94 7.44", "Si 1.92 0.57 7.49", "Si 5.78 0.58 7.50", "Si 1.93 15.66 7.83", "Si 5.77 15.66 7.84", "Si 3.85 14.30 8.00", "Si 0.00 14.30 8.00", "Si 1.92 10.24 8.44", "Si 5.77 10.24 8.45", "Si 0.00 8.91 8.60", "Si 3.85 8.91 8.61", "Si 5.77 4.85 9.05", "Si 1.92 4.85 9.06", "Si 7.70 3.49 9.22", "Si 3.85 3.49 9.22", "Si 0.00 18.57 9.56", "Si 3.85 18.58 9.56", "Si 1.93 17.21 9.61", "Si 5.77 17.21 9.62", "Si 3.85 13.11 10.04", "Si 0.00 13.11 10.04", "Si 1.92 11.78 10.20", "Si 5.77 11.78 10.21", "Si 0.00 7.78 10.66", "Si 3.85 7.78 10.67", "Si 5.77 6.43 10.80", "Si 1.92 6.44 10.80", "Si 7.70 2.35 11.28", "Si 3.85 2.34 11.28", "Si 1.92 0.97 11.36", "Si 5.78 0.98 11.36", "Si 1.93 15.93 11.58", "Si 5.77 15.93 11.59", "Si 3.85 14.62 11.82", "Si 0.00 14.63 11.82", "Si 1.92 10.68 12.29", "Si 5.77 10.68 12.30", "Si 0.00 9.33 12.44", "Si 3.85 9.33 12.44", "Si 5.77 5.31 12.86", "Si 1.92 5.33 12.87", "Si 3.84 3.98 13.01", "Si 7.70 3.97 13.01", "Si 1.92 17.42 13.34", "Si 5.77 17.41 13.35", "Si 0.00 19.00 13.42", "Si 3.85 19.00 13.43", "Si 0.00 13.58 13.94", "Si 3.85 13.58 13.94", "Si 1.92 12.23 14.07", "Si 5.77 12.24 14.09", "Si 7.69 8.22 14.52", "Si 3.86 8.22 14.52", "Si 5.77 6.85 14.65", "Si 1.92 6.88 14.67", "Si 1.92 19.88 14.76", "Si 5.77 19.87 14.77", "Si 3.85 3.00 15.15", "Si 7.70 2.99 15.15", "Si 1.92 16.47 15.48", "Si 5.77 16.46 15.50", "Si 3.84 15.14 15.72", "Si 0.01 15.14 15.72", "Si 1.92 11.08 16.13", "Si 5.77 11.18 16.19", "Si 3.87 9.77 16.30", "Si 7.68 9.77 16.30", "Si 5.77 3.46 16.39", "Si 1.92 3.47 16.39", "Si 1.92 18.52 16.67", "Si 5.77 18.51 16.69", "Si 5.77 5.76 16.77", "Si 1.92 5.77 16.77", "Si 3.79 14.07 17.81", "Si 0.05 14.07 17.82", "Si 1.92 12.63 17.89", "Si 3.84 19.01 17.93", "Si 0.01 19.01 17.93", "Si 3.85 6.32 17.99", "Si 7.69 6.31 17.99", "Si 5.77 12.76 17.99", "Si 5.77 2.18 18.37", "Si 1.92 2.19 18.37", "Si 3.86 8.63 18.38", "Si 7.69 8.62 18.38", "Si 7.70 2.76 19.59", "Si 3.85 2.77 19.60", "Si 1.92 9.18 19.60", "Si 5.77 9.20 19.62", "Si 3.16 15.49 19.62", "Si 0.69 15.50 19.62", "Si 3.79 17.77 19.94", "Si 0.05 17.78 19.94", "Si 1.92 11.49 19.99", "Si 3.85 5.10 20.01", "Si 7.70 5.09 20.01", "Si 5.77 11.52 20.02", "Si 5.77 18.32 21.14", "Si 1.92 18.45 21.21", "Si 1.92 5.67 21.24", "Si 3.83 12.06 21.24", "Si 7.71 12.06 21.24", "Si 5.77 5.67 21.24", "Si 5.77 20.68 21.59", "Si 3.78 14.38 21.63", "Si 1.92 7.99 21.63", "Si 0.07 14.38 21.63", "Si 1.92 20.76 21.64", "Si 5.77 8.00 21.66", "Si 5.77 14.97 22.77", "Si 1.90 2.15 22.85", "Si 5.79 2.16 22.85", "Si 3.83 8.56 22.87", "Si 7.71 8.57 22.87", "Si 1.92 14.93 22.95", "Si 5.77 17.26 23.25", "Si 1.92 17.27 23.27", "Si 1.91 4.48 23.27", "Si 5.78 4.48 23.28", "Si 3.84 10.88 23.28", "Si 7.71 10.89 23.28", "Si 0.00 17.84 24.49", "Si 3.85 17.85 24.49", "Si 5.77 11.47 24.49", "Si 3.84 5.05 24.50", "Si 7.70 5.07 24.51", "Si 1.93 11.46 24.52", "Si 5.77 13.80 24.85", "Si -0.01 20.16 24.91", "Si 3.83 7.38 24.91", "Si 3.85 20.17 24.92", "Si 7.72 7.39 24.92", "Si 1.93 13.77 24.98", "Si 5.77 7.98 26.08", "Si 7.67 14.36 26.14", "Si 1.92 20.74 26.14", "Si 3.87 14.37 26.14", "Si 5.78 20.74 26.15", "Si 1.93 7.95 26.20", "Si 5.77 10.30 26.53", "Si 7.69 16.68 26.54", "Si 3.85 16.70 26.55", "Si 1.93 10.28 26.56", "Si 3.85 3.90 26.56", "Si 7.70 3.91 26.57", "Si 7.69 10.86 27.77", "Si 1.91 17.27 27.78", "Si 3.86 10.87 27.78", "Si 5.78 17.28 27.78", "Si 5.77 4.49 27.79", "Si 1.93 4.49 27.81", "Si 5.77 6.82 28.10", "Si 7.68 13.19 28.18", "Si 3.86 13.19 28.18", "Si 1.91 19.60 28.20", "Si 5.79 19.60 28.21", "Si 1.93 6.79 28.28", "Si 1.92 13.75 29.40", "Si 3.85 20.15 29.41", "Si 7.63 7.37 29.43", "Si 3.92 7.38 29.43", "Si 5.78 13.76 29.43", "Si 0.00 20.23 29.46", "Si 1.92 16.08 29.81", "Si 7.68 9.69 29.82", "Si 3.87 9.69 29.82", "Si 5.78 16.09 29.82", "Si 5.77 3.31 29.84", "Si 1.93 3.43 29.91", "Si 1.92 10.23 31.03", "Si 3.85 16.66 31.05", "Si 7.70 16.66 31.05", "Si 5.77 10.26 31.07", "Si 7.65 3.98 31.12", "Si 3.90 3.98 31.12", "Si 7.01 6.26 31.43", "Si 4.54 6.26 31.43", "Si 1.92 12.55 31.43", "Si 5.77 12.58 31.46", "Si 3.85 18.98 31.46", "Si 7.70 18.99 31.46", "Si 3.84 13.13 32.67", "Si 7.71 13.13 32.67", "Si 5.77 19.57 32.69", "Si 1.93 19.57 32.69", "Si 1.93 8.99 33.06", "Si 7.70 15.44 33.06", "Si 3.85 15.44 33.06", "Si 7.69 2.75 33.13", "Si 3.86 2.75 33.13", "Si 5.78 9.12 33.16", "Si 7.65 7.68 33.24", "Si 3.90 7.68 33.24"]}, "notes_on_the_results": {"doubts": ["On the final mesh the cleaved cell has a force of 0.3 eV/Å left.", "In r²SCAN and HSE06 the cleaved cell is spin-polarised."]}, "run_times": ["search for the boundary's low forms, on Tersoff's potential for silicon (in LAMMPS) and the learned potential PET-MAD, 2 runs: 1,216 to 1,547 s each on 16 vCPUs (AMD EPYC, Intel Xeon).", "search for the boundary's low forms, on Kumagai's potential for silicon (in LAMMPS) and the learned potential PET-MAD, 2 runs: 1,317 to 1,551 s each on 16 vCPUs (AMD EPYC).", "r²SCAN relaxation of the bulk, in our DFT code (2 atoms): 4 s on 16 vCPUs (AMD EPYC).", "r²SCAN relaxation of one form of the boundary, with single points of it and of the perfect crystal, in our DFT code, 3 runs (234 to 248 atoms): 110 to 238 s each on 32 vCPUs (Intel Xeon).", "r²SCAN single points of the bicrystal and the perfect crystal, in our DFT code, 3 runs (234 to 248 atoms): 106 to 292 s each on 32 vCPUs (AMD EPYC, AMD EPYC 9755).", "search for the weakest cut, on the learned potential PET-MAD (248 atoms): 268 s on 16 vCPUs (Intel Xeon).", "r²SCAN relaxation and single point of the cleaved cell, in our DFT code, 2 runs (248 atoms): 726 to 3,933 s each on 32 vCPUs (AMD EPYC, Intel Xeon).", "HSE06 relaxation of the bulk, in our DFT code (2 atoms): 17 s on 16 vCPUs (AMD EPYC).", "HSE06 single points of the bicrystal and the perfect crystal, in our DFT code (248 atoms): 56 s on one H100.", "HSE06 single point of the cleaved cell, in our DFT code (248 atoms): 121 s on one H100.", "PBEsol relaxation of the bulk, in our DFT code (2 atoms): 4 s on 16 vCPUs (AMD EPYC).", "PBEsol single points of the bicrystal and the perfect crystal, in our DFT code (248 atoms): 77 s on 32 vCPUs (AMD EPYC).", "PBEsol single point of the cleaved cell, in our DFT code (248 atoms): 206 s on 32 vCPUs (AMD EPYC).", "search for the perfect crystal's weakest flat cut, on the learned potential PET-MAD (52 atoms): 37 s on 8 vCPUs (Intel Xeon).", "r²SCAN relaxation and single point of the cleaved cell, in our DFT code (52 atoms): 397 s on 16 vCPUs (AMD EPYC).", "r²SCAN relaxation and single point of the cleaved cell, in our DFT code (18 atoms): 319 s on 8 vCPUs (Intel Xeon)."]}